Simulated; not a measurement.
{"formula": "TaNb12Au3", "space_group": "Pmmm", "property": "plasma frequency and Fermi velocity", "method": {"name": "r²SCAN", "program": "The DFT code and BoltzTraP2 26.3.1", "known_error": "In our tests on 28 metals, its plasma frequencies missed the measured ones by 13% in the median and were mostly too high, most of all in the magnets Fe and FeSn, at 1.7 and 2.6 times the measured."}, "notes": ["BoltzTraP2 interpolated the bands from 6084 irreducible k-points. The sums over the Fermi surface are at 300 K, without spin–orbit coupling. The plasma frequency is Drude's, unscreened. All electrons are taken to have one mean free path λ, which isn't calculated. Correlations that make electrons heavier are left out."], "structure": {"cell": {"a": 5.235, "b": 5.236, "c": 10.454}, "sites": [["Ta", "1a", 0, 0, 0], ["Nb", "2k", 0.2454, 0.5, 0], ["Nb", "2l", 0.2504, 0.5, 0.5], ["Nb", "2s", 0.5, 0, 0.1271], ["Nb", "2s", 0.5, 0, 0.3783], ["Nb", "4u", 0, 0.2471, 0.2489], ["Au", "1c", 0, 0, 0.5], ["Au", "2t", 0.5, 0.5, 0.2504]], "relaxed_in": "r²SCAN", "starting_structure": "a guess, made by putting other elements into another crystal's structure, and relaxing or resizing it with learned potentials"}, "values": {"plasma_frequency_eV": 2.35, "rms_fermi_velocity_1e5_m_per_s": 1.94, "resistivity_times_mean_free_path_1e-16_ohm_m2": 19.5, "lowest_plasma_frequency_eV": 2.16, "highest_plasma_frequency_eV": 2.63, "resistivity_times_mean_free_path_along_best_axis_1e-16_ohm_m2": 16.8, "resistivity_times_mean_free_path_along_worst_axis_1e-16_ohm_m2": 22.0}, "ground_state": {"method": "r²SCAN", "program": "dft", "energy_above_hull_meV_per_atom": 0, "magnetic_order": "none"}, "notes_on_the_results": {"notes": ["The plasma frequency is 2.63 eV along a, 2.22 along c and 2.16 along b, with a root mean square of 2.35. On their own k-mesh, these sums have 1.00 states per eV and atom at the Fermi level.", "The resistivity times λ is 16.8 × 10⁻¹⁶ Ω m² along a, 20.5 along c and 22.0 along b, with a harmonic mean of 19.5."]}, "run_times": {"this_property": ["r²SCAN single point with band energies, 18 runs (16 atoms, 180 k-points): from 16 s (bands at 60 k-points) to 2.0 min (bands at 1,014 k-points) on 16 vCPUs, summing to 15 min.", "BoltzTraP2, band interpolation and Boltzmann transport, 5 runs (16 atoms): from 3 s (13 bands, 60 irreducible k-points) to 27 s (13 bands, 2,197 irreducible k-points) on 4 vCPUs (Intel Xeon), summing to 43 s.", "BoltzTraP2, band interpolation and Boltzmann transport (16 atoms, 13 bands, 6,084 irreducible k-points): 2.8 min on 32 vCPUs (AMD EPYC).", "Together these used 5.4 vCPU-hours."]}}